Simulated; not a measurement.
{"film": "RuAl", "space_group": "Pm-3m (221)", "method": "Exact exchange with the random phase approximation (RPA) on PBEsol's orbitals, in our DFT code, on rev-vdW-DF2's structures, with a screening cutoff of 400 eV whose convergence wasn't tested. Fermi–Dirac smearing of 0.1 eV is roughly taken out by the mean of the energy and the free energy, which wasn't tested against narrower widths. The RPA's values haven't been checked against measurements. The functionals beside it: Plane-wave PAW DFT in our DFT code, with no Hubbard U or spin–orbit coupling. rev-vdW-DF2 made the structures, and the other functionals are single points on those. Each energy had a search for lower electronic states, and is extrapolated to no smearing. optB88-vdW is close kin to rev-vdW-DF2, so their agreement shows little, and RPBE has no dispersion, which leaves layered and molecular crystals strained or unbound. VASP repeats three of the functionals on the same structures and meshes, at 600 eV, with its GW datasets for the transition metals, as the lower of runs with and without spin.", "static_energy_of_formation_from_the_solid_elements_in_eV_an_atom": {"by_mesh": [{"k_meshes": {"RuAl": "7×7×7", "Ru": "9×9×5", "Al": "9×9×9"}, "RPA": -0.674}, {"k_meshes": {"RuAl": "9×9×9", "Ru": "12×12×7", "Al": "12×12×12"}, "RPA": -0.674}, {"k_meshes": {"RuAl": "11×11×11", "Ru": "14×14×8", "Al": "14×14×14"}, "RPA": -0.674}], "functionals": {"rev-vdW-DF2": -0.629, "r²SCAN+rVV10": -0.699, "optB88-vdW": -0.649, "RPBE": -0.633}, "functionals_in_VASP": {"rev-vdW-DF2": -0.632, "r²SCAN+rVV10": -0.705, "optB88-vdW": -0.647}}, "VASP's_as_a_percentage_of_dft's": {"rev-vdW-DF2": 100.5, "r²SCAN+rVV10": 100.9, "optB88-vdW": 99.7}, "functionals_as_percentages_of_the_RPA_on_its_finest_mesh": {"rev-vdW-DF2": 93, "r²SCAN+rVV10": 104, "optB88-vdW": 96, "RPBE": 94}, "structure_in_rev-vdW-DF2": {"cell": {"a_Å": 2.993, "b_Å": 2.993, "c_Å": 2.993, "alpha": 90.0, "beta": 90.0, "gamma": 90.0}, "fractional_positions": "Al 0.0000 0.0000 0.0000; Ru 0.5000 0.5000 0.5000"}, "run_times": ["the RPA on PBEsol's orbitals, in our DFT code, 9 runs (1 to 2 atoms): 8 to 13 s each on one H200."]}